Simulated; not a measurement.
{"material": "Fm-3m Ir₂P(100) on C2/m Gd₃BiO₃(100)", "family": "metals on semiconductors and insulators", "design": {"substrate": "Gd3BiO3", "film": "Ir2P", "fit": 1}, "method": "One abrupt interface between two stoichiometric slabs in vacuum, at 0 K, with the film strained to the substrate. Indices are on the axes of each space group's standard setting. Each crystal was relaxed beforehand in r²SCAN+rVV10 in VASP. The learned potential PET-MAD ranked its faces and endings, and with D3 chose the arrangement, and but for magnetic metals and some other magnets set the film's thinning and inner displacements and each slab's far face, which DFT holds as they are. r²SCAN+rVV10 in our DFT code (PAW, 480 eV, dipole correction) relaxed up to 6 Å on each side of the interface, and the same atoms of each slab alone, for up to three pairs of endings. The values are those of the pair with the highest work of separation less the cost of its two cuts, which is the potential's less what the bare slabs gain in DFT. Band edges are those of the unstrained bulk crystals in HSE06, plus any spin–orbit shift from r²SCAN in VASP, lined up by the atoms' potentials in each slab's middle, and followed to the interface along any field there.", "check_against_measurements": {"summary": "The barriers were compared with published measurements on 249 pairs, whatever face was measured and with a pair's two barriers related by its measured gap, and were 0.45 eV off for electrons and 0.53 for holes (root mean square), with the largest misses on wide gaps. Their differences between two substrates under one metal beat predicting none, though for electrons only narrowly without the gaps of over 5 eV, but those between two metals on one substrate didn't: they were 0.44 eV off against 0.38, though 70% of those measured at 0.2 eV or more had the right sign. The works were compared with those of 62 pairs, mostly from liquid drops on ceramics or glass and then raised by 28% (the median by which the solid metals' calculated surface energies exceed their liquids' measured surface tensions), and were 0.76 J/m² too high on average, most of all on nitrides, SiC and diamond, and their differences were worse than predicting none (1.04 against 0.54 J/m²). The dipole is unchecked. Where two metals' barriers were calculated to differ by 0.65 eV or more, the measured difference was typically a third of that, so a ranking of metals is the calculation's, and may not hold in real contacts. The 25 electron barriers that were calculated at 0.6 eV or less, with 1.5 eV or more for holes, were 0.5 eV too low on average. About a fifth of the library was added after this comparison: most of its magnets, ordered alloys and semimetals, every crystal of over 24 atoms, and those with Pr, Nd or a noble gas. Eleven electron barriers with those metals, seven of them Cr's, were then 0.77 eV off, or 0.43 without Cr on BN, which was 2.2 eV too low. Three more were stopped unfinished.", "properties": {"electron barrier": {"bar": "missed, with an error in a change of substrate of 0.63 eV, against a bar of 0.40 and 1.31 for predicting no change", "least_change_taken_as_resolved": "0.65 eV"}, "hole barrier": {"bar": "missed, with an error in a change of substrate of 0.80 eV, against a bar of 0.40 and 1.71 for predicting no change", "least_change_taken_as_resolved": "0.8 eV"}}, "failed": {"a barrier's change between two metals on one substrate": "an error of 0.44 eV, against a bar of 0.40 and 0.38 for predicting no change", "work of separation": "an error in a change of 1.04 J/m², against a bar of 0.45 and 0.54 for predicting no change"}}, "known_limit": "Against measurements of liquid metals on crystals with a gap, this method's works of separation did worse than predicting no change. They are those of ideal, clean faces, and can be many times the measured ones, above all on diamond, SiC and nitrides. Where our DFT code holds a lanthanide's 4f shell in the core, it uses pslibrary's PAW files with an added f projector. That projector was set by agreement with VASP, so a repeat in VASP isn't wholly independent.", "warnings": ["Spin–orbit coupling may close or invert Gd₃BiO₃'s gap, which these edges don't allow for, so they may be out by a few tenths of an eV.", "The 4f electrons of Gd are held in the core, as for a trivalent atom, by pslibrary's PAW files with an added f projector that was set by agreement with VASP.", "Nothing tests how far the two crystals would react in time, or whether this interface could be grown. Other faces, endings or oxygen contents can give very different values."], "caution": "Some of these results are doubtful; see the notes after them.", "substrate": {"formula": "Gd3BiO3", "space_group": "C2/m", "lattice_lengths_A": [13.196, 3.935, 11.794], "face": "(100)", "cells_in_the_ending": 1, "outer_planes_before_relaxing": "O, Gd₂Bi at 0.7 Å, GdO at 1.1 Å, O at 1.5 Å", "on_the_relaxed_bare_face": "each element's outermost atom lies at a depth of 0.0 Å for O, 0.4 Å for Bi and 0.7 Å for Gd", "hse06_gap_eV": 0.62, "r2scan_rvv10_gap_without_spin_orbit_coupling_eV": 0.48, "spin_orbit_coupling_included": true, "bare_ionisation_energy_eV": 2.56, "bare_electron_affinity_eV": 1.94}, "film": {"formula": "Ir2P", "space_group": "Fm-3m", "lattice_lengths_A": [5.531, 5.531, 5.531], "face": "(100)", "cells_in_the_ending": 1, "outer_planes_before_relaxing": "Ir₂, P at 1.4 Å, Ir₂ at 2.8 Å", "on_the_relaxed_bare_face": "each element's outermost atom lies at a depth of 0.0 Å for Ir and 1.3 Å for P", "note": "The lattice lengths are the unstrained crystal's, and the bare levels the strained film's.", "bare_work_function_eV": 5.12}, "fit": "3 cells of Ir₂P(100) on 1 of Gd₃BiO₃(100), with [011] along [010], in 46.4 Å² and 101 atoms; the film is strained by +0.6% and +0.5% in the plane and +0.0% along its normal", "values": {"electron_barrier_eV": 1.0, "hole_barrier_eV": -0.38, "work_of_separation_J_per_m2": 2.86, "shortest_distance_across_A": 2.09, "interface_dipole_eV": 2.18}, "standard_errors": {"electron_barrier_eV": 0.38, "hole_barrier_eV": 0.38, "interface_dipole_eV": 0.38}, "definitions": {"electron_barrier_eV": "The substrate's conduction edge less the Fermi level.", "hole_barrier_eV": "The Fermi level less the substrate's valence edge.", "work_of_separation_J_per_m2": "The energy to part the interface into two relaxed slabs, with the film still strained.", "shortest_distance_across_A": "The shortest distance between an atom of the substrate and one of the film.", "interface_dipole_eV": "How far joining raises the film's levels against the substrate's, from where a common vacuum level puts them.", "standard_errors": "Rough allowances for tied endings, a field in a slab, charge in r²SCAN's bands or a semimetal's gap on the k-mesh. They aren't statistical, and leave out the method's own error."}, "search": ["the learned potential PET-MAD, with D3's dispersion, relaxed 32 placings of 2 pairs of endings, and has a work of separation of 2.78 J/m² for this one", "Gd₃BiO₃ ends, before relaxing and in one cell of its face, in O, Gd₂Bi at 0.7 Å, GdO at 1.1 Å, O at 1.5 Å", "Ir₂P ends, before relaxing and in one cell of its face, in Ir₂, P at 1.4 Å, Ir₂ at 2.8 Å", "the potential has no spin, and was given Y in place of Gd"], "other_endings": ["in the same DFT with Ir₂P ending in P, Ir₂ at 1.4 Å, P at 2.8 Å, which ranks 1.44 J/m² behind: electron barrier 1.37 eV, hole barrier −0.75 eV, dipole +1.55 eV and work of separation 1.41 J/m², with a bare work function of 4.87 eV for Ir₂P and P–Bi nearest across (its joined cell's furthest atom, of Gd, moved 0.90 Å; less sure, for charge in r²SCAN's own bands, a negative barrier and states deep in a bare slab's gap)"], "bonding": "shortest distance across 2.09 Å (Ir–O, the film's atom first); contacts within 1.17 times their covalent radii and 0.7 Å of both atoms' shortest: Ir–O 2.2 per nm² at 2.09 Å, Ir–Gd 15.1 per nm² at 2.73–3.35 Å, Ir–Bi 8.6 per nm² at 2.79–3.17 Å", "structure": {"cell_A": [[3.935, 0.0, 0.0], [0.0, 11.794, 0.0], [0.0, 0.0, 50.4]], "symbols": "O Bi Gd Gd Gd O O O O Gd Gd Gd Bi O O Bi Gd Gd Gd O O O O Gd Gd Gd Bi O O Bi Gd Gd Gd O O O O Gd Gd Gd Bi O O Bi Gd Gd Gd O O O O Gd Gd Gd Bi O P Ir Ir P Ir Ir P Ir Ir P Ir Ir P Ir Ir P Ir Ir P Ir Ir P Ir Ir P Ir Ir P Ir Ir P Ir Ir P Ir Ir P Ir Ir P Ir Ir P Ir Ir", "substrate_atoms": 56, "positions_from_the_learned_potential_A": [[3.93, 2.96, 7.46], [1.96, 8.06, 7.67], [3.93, 5.14, 8.08], [3.93, 10.63, 8.14], [1.97, 2.32, 8.27], [1.96, 11.75, 8.42], [1.97, 4.48, 8.79], [3.93, 5.83, 10.18], [3.93, 10.35, 10.34], [3.93, 7.99, 10.49], [1.96, 11.49, 10.83], [1.97, 5.07, 10.97], [0.0, 2.2, 10.95], [1.97, 7.56, 11.56], [1.97, 11.38, 13.02], [3.93, 4.95, 13.68], [1.97, 2.1, 13.7], [1.97, 7.51, 13.79], [0.0, 10.92, 14.06], [3.93, 8.6, 14.15], [0.0, 1.31, 14.49], [1.97, 2.69, 15.89], [1.97, 7.19, 16.23], [1.97, 4.87, 16.32], [3.93, 8.28, 16.59], [3.93, 1.89, 16.68], [1.97, 10.84, 16.7], [0.0, 4.41, 17.36], [3.93, 8.22, 18.82], [1.97, 1.79, 19.48], [0.0, 10.74, 19.49], [0.0, 4.35, 19.58], [1.97, 7.76, 19.86], [1.97, 5.45, 19.95], [1.97, 9.94, 20.28], [3.93, 11.33, 21.69], [0.0, 4.03, 22.02], [0.0, 1.71, 22.11], [1.97, 5.12, 22.38], [1.97, 10.53, 22.48], [0.0, 7.68, 22.49], [1.97, 1.25, 23.15], [1.97, 4.97, 24.6], [0.0, 10.4, 25.21], [1.97, 7.57, 25.35], [1.97, 1.22, 25.41], [0.0, 4.58, 25.6], [0.0, 2.35, 25.78], [0.01, 6.7, 26.03], [1.98, 8.12, 27.42], [1.98, 0.91, 27.6], [1.98, 10.35, 28.05], [0.0, 1.92, 28.3], [0.01, 7.4, 28.26], [1.97, 4.64, 28.48], [0.01, 9.58, 28.64], [1.98, 1.17, 42.94], [0.01, 1.17, 41.71], [1.98, 11.0, 41.71], [0.01, 11.0, 40.33], [1.98, 11.0, 38.95], [0.01, 1.17, 38.95], [1.98, 1.17, 37.58], [0.01, 1.17, 36.2], [1.98, 11.0, 36.2], [0.01, 10.96, 34.83], [1.98, 10.99, 33.52], [0.01, 1.18, 33.51], [1.98, 1.22, 32.16], [0.02, 0.78, 30.8], [1.98, 11.01, 30.89], [1.98, 9.03, 42.94], [0.01, 9.03, 41.71], [1.98, 7.07, 41.71], [0.01, 7.07, 40.33], [1.98, 7.07, 38.95], [0.01, 9.03, 38.95], [1.98, 9.04, 37.58], [0.01, 9.04, 36.2], [1.98, 7.07, 36.2], [0.01, 7.07, 34.79], [1.98, 7.03, 33.44], [0.01, 9.01, 33.41], [1.98, 8.9, 31.96], [0.01, 9.08, 30.68], [1.98, 6.95, 30.69], [1.98, 5.1, 42.94], [0.01, 5.1, 41.71], [1.98, 3.14, 41.71], [0.01, 3.14, 40.33], [1.98, 3.14, 38.95], [0.01, 5.1, 38.95], [1.98, 5.1, 37.58], [0.01, 5.1, 36.2], [1.98, 3.14, 36.2], [0.01, 3.17, 34.84], [1.98, 3.14, 33.47], [0.01, 5.09, 33.4], [1.98, 5.01, 31.97], [0.01, 5.0, 30.63], [1.98, 2.99, 30.71]], "relaxed_positions_A": [[3.93, 2.96, 7.46], [1.96, 8.06, 7.67], [3.93, 5.14, 8.08], [3.93, 10.63, 8.14], [1.97, 2.32, 8.27], [1.96, 11.75, 8.42], [1.97, 4.48, 8.79], [3.93, 5.83, 10.18], [3.93, 10.35, 10.34], [3.93, 7.99, 10.49], [1.96, 11.49, 10.83], [1.97, 5.07, 10.97], [0.0, 2.2, 10.95], [1.97, 7.56, 11.56], [1.97, 11.38, 13.02], [3.93, 4.95, 13.68], [1.97, 2.1, 13.7], [1.97, 7.51, 13.79], [0.0, 10.92, 14.06], [3.93, 8.6, 14.15], [0.0, 1.31, 14.49], [1.97, 2.69, 15.89], [1.97, 7.19, 16.23], [1.97, 4.87, 16.32], [3.93, 8.28, 16.59], [3.93, 1.89, 16.68], [1.97, 10.84, 16.7], [0.0, 4.41, 17.36], [3.93, 8.22, 18.82], [1.97, 1.79, 19.48], [0.0, 10.74, 19.49], [0.0, 4.35, 19.58], [1.97, 7.76, 19.86], [1.97, 5.45, 19.95], [1.97, 9.94, 20.28], [3.93, 11.33, 21.69], [0.0, 4.03, 22.02], [0.0, 1.71, 22.11], [1.97, 5.12, 22.38], [1.97, 10.53, 22.48], [0.0, 7.68, 22.49], [1.97, 1.25, 23.15], [1.97, 4.96, 24.61], [0.0, 10.42, 25.28], [1.97, 7.65, 25.35], [1.97, 1.21, 25.45], [0.0, 4.6, 25.57], [0.0, 2.36, 25.81], [0.0, 6.72, 26.09], [1.97, 8.17, 27.48], [1.97, 0.96, 27.68], [1.97, 10.42, 28.11], [0.0, 1.97, 28.4], [0.0, 7.43, 28.33], [1.97, 4.69, 28.6], [0.0, 9.62, 28.75], [1.97, 1.15, 43.04], [0.01, 1.15, 41.81], [1.98, 10.98, 41.81], [0.01, 10.98, 40.42], [1.97, 10.98, 39.05], [0.01, 1.15, 39.05], [1.97, 1.15, 37.68], [0.01, 1.15, 36.3], [1.97, 10.98, 36.3], [0.0, 10.96, 34.94], [1.97, 10.93, 33.62], [0.0, 1.16, 33.59], [1.97, 1.17, 32.23], [0.0, 0.79, 30.86], [1.97, 10.98, 31.0], [1.97, 9.01, 43.04], [0.01, 9.01, 41.81], [1.98, 7.05, 41.81], [0.01, 7.05, 40.42], [1.97, 7.05, 39.05], [0.01, 9.02, 39.05], [1.97, 9.02, 37.68], [0.01, 9.02, 36.3], [1.97, 7.05, 36.3], [0.0, 7.03, 34.9], [1.97, 7.0, 33.55], [0.0, 8.98, 33.51], [1.97, 8.9, 32.1], [0.0, 9.08, 30.77], [1.97, 6.96, 30.82], [1.97, 5.08, 43.04], [0.01, 5.08, 41.81], [1.98, 3.12, 41.81], [0.01, 3.12, 40.42], [1.97, 3.12, 39.05], [0.01, 5.08, 39.05], [1.97, 5.08, 37.68], [0.01, 5.08, 36.3], [1.97, 3.12, 36.3], [0.0, 3.15, 34.93], [1.97, 3.1, 33.55], [0.0, 5.06, 33.45], [1.97, 4.96, 32.03], [0.0, 5.01, 30.65], [1.97, 2.93, 30.76]], "largest_force_eV_per_A": 0.073}, "notes_on_the_results": {"warnings": ["Alone, the slab of Gd₃BiO₃ has states deep in its gap, as a face that isn't fully reconstructed does. Its bare levels, the dipole and the work may therefore be far from a real surface's, and so may the line-up where the crystals hardly bond.", "The Fermi level has reached r²SCAN's own valence band, whose carriers hold it back, so the barriers are less sure. The edges are read just behind the relaxed atoms.", "A negative barrier's size isn't reliable, since the edges were corrected after the charge had settled, and the k-mesh misses the band's extremum. It means that there is little or no barrier, and that the other is about the gap."]}, "run_times": ["structure search with the learned potential PET-MAD and D3 (101 atoms): 159 s on 16 vCPUs (AMD EPYC).", "r²SCAN+rVV10 potentials and edges of a bulk crystal in our DFT code (14 atoms): 13 s on 16 vCPUs (Intel Xeon).", "HSE06 band edges of a bulk crystal in our DFT code (14 atoms): 165 s on 16 vCPUs (Intel Xeon).", "r²SCAN+rVV10 relaxation of a slab in our DFT code, 3 runs (56 to 101 atoms): 462 to 2,940 s each on 16 vCPUs (Intel Xeon).", "r²SCAN+rVV10 single point of a slab in our DFT code, 3 runs (56 to 101 atoms): 300 to 3,544 s each on 16 vCPUs (Intel Xeon).", "r²SCAN+rVV10 relaxation of a slab in our DFT code, 2 runs (45 atoms): 47 to 68 s each on 16 vCPUs (Intel Xeon).", "r²SCAN+rVV10 single point of a slab in our DFT code, 2 runs (45 atoms): 76 s each on 16 vCPUs (Intel Xeon)."]}